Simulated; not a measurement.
{"formula": "MgIn19", "space_group": "P4/mmm", "property": "plasma frequency and Fermi velocity", "method": {"name": "r²SCAN", "program": "The DFT code and BoltzTraP2 26.3.1", "known_error": "In our tests on 28 metals, its plasma frequencies missed the measured ones by 13% in the median and were mostly too high, most of all in the magnets Fe and FeSn, at 1.7 and 2.6 times the measured."}, "notes": ["BoltzTraP2 interpolated the bands from 5046 irreducible k-points. The sums over the Fermi surface are at 300 K, without spin–orbit coupling. The plasma frequency is Drude's, unscreened. All electrons are taken to have one mean free path λ, which isn't calculated. Correlations that make electrons heavier are left out."], "structure": {"cell": {"a": 4.666, "c": 23.782}, "sites": [["Mg", "1a", 0, 0, 0], ["In", "1c", 0.5, 0.5, 0], ["In", "2e", 0, 0.5, 0.5], ["In", "2g", 0, 0, 0.1958], ["In", "2g", 0, 0, 0.3985], ["In", "2h", 0.5, 0.5, 0.1955], ["In", "2h", 0.5, 0.5, 0.3985], ["In", "4i", 0, 0.5, 0.095], ["In", "4i", 0, 0.5, 0.2972]], "relaxed_in": "r²SCAN", "starting_structure": "a guess, made by putting other elements into another crystal's structure, and relaxing or resizing it with learned potentials"}, "values": {"plasma_frequency_eV": 8.06, "rms_fermi_velocity_1e5_m_per_s": 12.4, "resistivity_times_mean_free_path_1e-16_ohm_m2": 10.0, "lowest_plasma_frequency_eV": 7.54, "highest_plasma_frequency_eV": 8.3, "resistivity_times_mean_free_path_along_best_axis_1e-16_ohm_m2": 9.5, "resistivity_times_mean_free_path_along_worst_axis_1e-16_ohm_m2": 11.2}, "ground_state": {"method": "r²SCAN", "program": "dft", "energy_above_hull_meV_per_atom": 22, "magnetic_order": "none"}, "notes_on_the_results": {"notes": ["The plasma frequency is 8.30 eV in the ab plane and 7.54 along c, with a root mean square of 8.06. On their own k-mesh, these sums have 0.42 states per eV and atom at the Fermi level.", "The resistivity times λ is 9.50 × 10⁻¹⁶ Ω m² in the ab plane and 11.2 along c, with a harmonic mean of 10.0.", "The remaining notes are on the crystal's structure and ground state.", "Another structure of this formula, one built by analogy with a form of MgCd₄In₁₅, in space group P4/mmm, which starts out like the crystal and relaxes to a lower minimum, lies 5 meV per atom below the crystal."]}, "run_times": {"this_property": ["r²SCAN single point with band energies, 18 runs (20 atoms, 98 k-points): from 16 s (bands at 28 k-points) to 4.5 min (bands at 945 k-points) on 16 vCPUs (Intel Xeon), summing to 43 min.", "BoltzTraP2, band interpolation and Boltzmann transport, 6 runs (20 atoms): from 7 s (16 bands, 28 irreducible k-points) to 48 s (18 bands, 1,890 irreducible k-points) on 4 vCPUs (AMD EPYC), summing to 2.1 min.", "BoltzTraP2, band interpolation and Boltzmann transport (20 atoms, 19 bands, 5,046 irreducible k-points): 2.2 min on 32 vCPUs (Intel Xeon).", "Together these used 13 vCPU-hours."]}}